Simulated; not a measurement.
{"formula": "La4Pt3Cu", "space_group": "Pm", "property": "plasma frequency and Fermi velocity", "method": {"name": "r²SCAN", "program": "The DFT code and BoltzTraP2 26.3.1", "known_error": "In our tests on 28 metals, its plasma frequencies missed the measured ones by 13% in the median and were mostly too high, most of all in the magnets Fe and FeSn, at 1.7 and 2.6 times the measured."}, "notes": ["BoltzTraP2 interpolated the bands from 2038 irreducible k-points. The sums over the Fermi surface are at 300 K, without spin–orbit coupling. The plasma frequency is Drude's, unscreened. All electrons are taken to have one mean free path λ, which isn't calculated. Correlations that make electrons heavier are left out."], "values": {"plasma_frequency_eV": 3.23, "rms_fermi_velocity_1e5_m_per_s": 3.49, "resistivity_times_mean_free_path_1e-16_ohm_m2": 17.7, "lowest_plasma_frequency_eV": 2.94, "highest_plasma_frequency_eV": 3.63, "resistivity_times_mean_free_path_along_best_axis_1e-16_ohm_m2": 13.7, "resistivity_times_mean_free_path_along_worst_axis_1e-16_ohm_m2": 21.5}, "structure": {"cell": {"a": 5.794, "b": 4.615, "c": 7.559, "beta": 90.7}, "sites": [["La", "1a", 0, 0, 0], ["La", "1a", 0.2241, 0, 0.4879], ["La", "1b", 0.4957, 0.5, 0.8669], ["La", "1b", 0.709, 0.5, 0.3596], ["Pt", "1a", 0.5174, 0, 0.1283], ["Pt", "1a", 0.7325, 0, 0.6417], ["Pt", "1b", 0.1897, 0.5, 0.2286], ["Cu", "1b", 0.982, 0.5, 0.7131]], "relaxed_in": "r²SCAN", "starting_structure": "a guess, made by putting other elements into another crystal's structure, and relaxing or resizing it with learned potentials"}, "ground_state": {"method": "r²SCAN", "program": "dft", "energy_above_hull_meV_per_atom": 3, "magnetic_order": "none"}, "notes_on_the_results": {"notes": ["The plasma frequency is 3.63 eV along b, 3.10 along a and 2.94 along c, with a root mean square of 3.23. On their own k-mesh, these sums have 0.83 states per eV and atom at the Fermi level.", "The resistivity times λ is 13.7 × 10⁻¹⁶ Ω m² along b, 20.0 at 24° from [101] and 21.5 at 9° from [10−1], with a harmonic mean of 17.7."]}, "run_times": {"this_property": ["r²SCAN single point with band energies, 8 runs (8 atoms, 240 k-points): from 14 s (bands at 104 k-points) to 67 s (bands at 1,019 k-points) on 16 vCPUs, summing to 4.5 min.", "BoltzTraP2, band interpolation and Boltzmann transport, 4 runs (8 atoms, 6 bands): from 3 s (104 irreducible k-points) to 20 s (2,038 irreducible k-points) on 4 vCPUs (AMD EPYC), summing to 32 s.", "Together these used 74 vCPU-minutes."]}}